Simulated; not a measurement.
{"formula": "Ba5Bi2O9(O2)", "space_group": "C2", "property": "surface energy and band edges", "of": {"face": "(1 1 0)", "terminations": ["O, with O at 0.56 Å, 3 Ba (out of 4 Ba) at 0.75 Å and O at 1.04 Å beneath it as cut", "2 O, with Ba (out of 4 Ba) at 0.18 Å, O at 0.45 Å, O at 0.70 Å and 2 O at 1.12 Å beneath it as cut"]}, "method": {"name": "r²SCAN on a slab", "program": "dft"}, "notes": ["The cut isn't flat, but goes round some atoms.", "The cut breaks 22.4 Ba–O (2.51 to 3.27 Å) bonds per nm², besides 6.0 Ba–O (3.37 to 3.57 Å) contacts, for the two new faces together.", "The slab's two sides differ, so its energy and stress are their means, and any pair of numbers is in the order of the terminations.", "The slab is bare and stoichiometric. A learned potential (PET-OMat) chose its cut.", "The values leave out spin–orbit coupling.", "The remaining notes are on the crystal's structure and ground state.", "The gap in r²SCAN is typically 20 to 30% too narrow, by our tests."], "caution": "Some of these results are doubtful; see the notes after them.", "values": {"mean_surface_energy_J_per_m2": null, "ionisation_energy_eV": null, "electron_affinity_eV": null}, "structure": {"cell": {"a": 6.207, "b": 10.704, "c": 18.753, "beta": 93.01}, "sites": [["Ba", "2a", 0, 0, 0], ["Ba", "2b", 0, 0.3179, 0.5], ["Ba", "4c", 0.002, 0.6572, 0.617], ["Ba", "4c", 0.0019, 0.6565, 0.1172], ["Ba", "4c", 0.0081, 0.3168, 0.727], ["Ba", "4c", 0.0135, 0.9897, 0.2267], ["Bi", "4c", 0.0183, 0.3265, 0.9196], ["Bi", "4c", 0.0157, 0.9897, 0.4196], ["O", "2a", 0, 0.478, 0], ["O", "2b", 0, 0.8367, 0.5], ["O", "4c", 0.039, 0.1608, 0.3733], ["O", "4c", 0.0454, 0.1582, 0.8701], ["O", "4c", 0.0886, 0.7074, 0.2512], ["O", "4c", 0.1194, 0.6368, 0.7516], ["O", "4c", 0.1925, 0.4107, 0.1524], ["O", "4c", 0.206, 0.9146, 0.652], ["O", "4c", 0.2189, 0.4135, 0.6236], ["O", "4c", 0.2127, 0.9045, 0.1204], ["O", "4c", 0.2255, 0.0591, 0.5104], ["O", "4c", 0.2237, 0.2547, 0.0118]], "relaxed_in": "r²SCAN", "starting_structure": "a guess, made by putting other elements into another crystal's structure, and relaxing or resizing it with learned potentials", "slab": {"atoms": 108, "thickness_A": 16.1, "surface_cell": {"a": 6.19, "b": 18.75, "gamma": 91.5}}}, "ground_state": {"method": "r²SCAN", "program": "dft", "energy_above_hull_meV_per_atom": 5, "magnetic_order": "none"}, "notes_on_the_results": {"notes": ["As cut, the slab seems to have an electric field inside, from a polar cut or from charge that passes between its sides, and it wasn't relaxed. Another termination of this face needn't have one. Such a field tilts a slab's levels, and makes its energy depend on its thickness. So its figures are unreliable, and none is given as a value."], "on_the_method": {"known_error": "None applies, since it gives no value."}}, "run_times": {"this_property": ["The learned potential PET-OMat, first guess at the structure, which DFT may not use (36 atoms): 15 s on 4 vCPUs (AMD EPYC).", "The learned potential PET-OMat, screening and relaxations of candidate slabs, 5 runs: from 2.3 min (at most 128 atoms, 1 face) to 9.2 min (at most 128 atoms, 12 faces) on 16 vCPUs, summing to 24 min.", "r²SCAN single point, 27 runs: from 22 s (72 atoms, 4 k-points, cell with vacuum) to 18 min (144 atoms, 54 k-points, cell with vacuum) on 16 vCPUs, summing to 2.2 h.", "r²SCAN relaxation in a fixed cell, 5 runs (cell with vacuum): from 70 s (72 atoms, 6 k-points, 7 steps) to 10 min (144 atoms, 12 k-points, 9 steps) on 16 vCPUs (AMD EPYC), summing to 22 min.", "r²SCAN single point with band energies, 2 runs: 17 s (36 atoms, 30 k-points, bands at 1 k-point) and 6.6 min (144 atoms, 8 k-points, bands at 17 k-points, cell with vacuum) on 16 vCPUs (AMD EPYC).", "r²SCAN single point with band energies (36 atoms, 12 k-points, bands at 1 k-point): 29 s on 4 vCPUs (AMD EPYC).", "HSE06 single point (36 atoms, 30 k-points): 55 s on 32 vCPUs (AMD EPYC).", "HSE06 single point (72 atoms, 4 k-points, cell with vacuum): 2.3 min on 16 vCPUs (AMD EPYC).", "Together these used 51 vCPU-hours.", "These runs were for 7 cuts of its faces together."]}}